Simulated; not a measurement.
{"series": "Wet etching by OH⁻, with 6 further water molecules: Si(OH)₃ bound to another Si through O", "what_changes": "the group that leaves", "about": "These values are gathered from the members' own records, and the series may have further members that aren't given here. A pair of members is compared in the methods that have both. The methods disagree on it if two put it in opposite orders, each by more than any stated margin, and it's otherwise too close to tell if one is within that margin. Signs are counted likewise. A percentage is null where the mean size is within the margin. Agreement between methods doesn't show that they're right.", "quantities": [{"quantity": "the free-energy barrier at 25 °C, in kJ/mol, as the largest rise from the separate reactants, their complex or an intermediate", "methods_and_checks": ["Each cluster is a free molecule, whose name gives the bond that breaks after a dash, or as atoms 1 and 2 of its SMILES, and one step's rate isn't a film's etch rate. The functionals' values are def2-TZVPD single points by PySCF 2.15.1, in SMD water unless another continuum is named, on B3LYP-D4's structures, which a learned potential proposed, and with B3LYP-D4's vibrations. Any CCSD(T) is Psi4 1.11's DLPNO, with MP2's correction to the basis limit and ωB97M-V's solvation. The separate reactants are the cluster alone, and the etchant with its waters, each at 1 mol/L but for water, which is pure. Every method's barrier is along the path whose top is the lowest found by ωB97M-V, though it may start from a minimum beside that path, and every method's highest free energy is on that same path, which needn't be the lowest by the other methods. These calculations missed their check against measurements. ωB97M-V's barriers are 13 kJ/mol (17%) off on average for molecules in water, and order 49 of 53 clearly different pairs rightly, but its differences are about as far off as the measured ones are large. Against films' etch rates it's 27 kJ/mol (30%) off for Si, Ge and their compounds, and 44 (54%) too low for metals' oxides. It orders only 24 of 35 clear pairs of films rightly, and wrongly makes nitride faster than silica in dilute HF, and Ge slower than Si in H₂O₂.", "Water's own path also runs in such a bath, so a barrier above water's doesn't mean that this etchant slows the step."], "members": [{"member": "Si(OH)₃–OSiH₃", "note": "Associative.", "ωB97M-V": 55.9, "PBE0-D3(BJ)": 60.1, "r²SCAN-D4": 56.2, "LC-ωPBE-D3(BJ)": 60.1, "ωB97M-V in C-PCM": 56.1}, {"member": "Si(OH)₃–OSi(OH)₃", "note": "Associative.", "ωB97M-V": 58.3, "PBE0-D3(BJ)": 65.8, "r²SCAN-D4": 63.1, "LC-ωPBE-D3(BJ)": 61.1, "ωB97M-V in C-PCM": 60.3}], "agreement": {"margin": 4.0, "all methods": {"on_each_member's_sign": {"agree": 2, "disagree": 0}, "on_each_pair's_order": {"agree": 0, "disagree": 0, "too_close_to_tell": 1}}, "PBE0-D3(BJ) against ωB97M-V": {"on_each_member's_sign": {"agree": 2, "disagree": 0}, "on_each_pair's_order": {"agree": 0, "disagree": 0, "too_close_to_tell": 1}, "mean_difference": 5.85, "mean_absolute_difference_as_percent_of_the_mean_size": 10.2, "mean_absolute_difference_in_changes_between_members_as_percent_of_their_mean_size": null}, "r²SCAN-D4 against ωB97M-V": {"on_each_member's_sign": {"agree": 2, "disagree": 0}, "on_each_pair's_order": {"agree": 0, "disagree": 0, "too_close_to_tell": 1}, "mean_difference": 2.55, "mean_absolute_difference_as_percent_of_the_mean_size": 4.5, "mean_absolute_difference_in_changes_between_members_as_percent_of_their_mean_size": null}, "LC-ωPBE-D3(BJ) against ωB97M-V": {"on_each_member's_sign": {"agree": 2, "disagree": 0}, "on_each_pair's_order": {"agree": 0, "disagree": 0, "too_close_to_tell": 1}, "mean_difference": 3.5, "mean_absolute_difference_as_percent_of_the_mean_size": 6.1, "mean_absolute_difference_in_changes_between_members_as_percent_of_their_mean_size": null}, "ωB97M-V in C-PCM against ωB97M-V": {"on_each_member's_sign": {"agree": 2, "disagree": 0}, "on_each_pair's_order": {"agree": 0, "disagree": 0, "too_close_to_tell": 1}, "mean_difference": 1.1, "mean_absolute_difference_as_percent_of_the_mean_size": 1.9, "mean_absolute_difference_in_changes_between_members_as_percent_of_their_mean_size": null}}}, {"quantity": "the path's highest free energy above the separate reactants at 25 °C, in kJ/mol", "methods_and_checks": ["Each cluster is a free molecule, whose name gives the bond that breaks after a dash, or as atoms 1 and 2 of its SMILES, and one step's rate isn't a film's etch rate. The functionals' values are def2-TZVPD single points by PySCF 2.15.1, in SMD water unless another continuum is named, on B3LYP-D4's structures, which a learned potential proposed, and with B3LYP-D4's vibrations. Any CCSD(T) is Psi4 1.11's DLPNO, with MP2's correction to the basis limit and ωB97M-V's solvation. The separate reactants are the cluster alone, and the etchant with its waters, each at 1 mol/L but for water, which is pure. Every method's barrier is along the path whose top is the lowest found by ωB97M-V, though it may start from a minimum beside that path, and every method's highest free energy is on that same path, which needn't be the lowest by the other methods. These calculations missed their check against measurements. ωB97M-V's barriers are 13 kJ/mol (17%) off on average for molecules in water, and order 49 of 53 clearly different pairs rightly, but its differences are about as far off as the measured ones are large. Against films' etch rates it's 27 kJ/mol (30%) off for Si, Ge and their compounds, and 44 (54%) too low for metals' oxides. It orders only 24 of 35 clear pairs of films rightly, and wrongly makes nitride faster than silica in dilute HF, and Ge slower than Si in H₂O₂.", "Water's own path also runs in such a bath, so a barrier above water's doesn't mean that this etchant slows the step."], "members": [{"member": "Si(OH)₃–OSiH₃", "ωB97M-V": 43.0, "PBE0-D3(BJ)": 44.5, "r²SCAN-D4": 38.1, "LC-ωPBE-D3(BJ)": 52.9, "ωB97M-V in C-PCM": 37.7}, {"member": "Si(OH)₃–OSi(OH)₃", "ωB97M-V": 26.9, "PBE0-D3(BJ)": 27.7, "r²SCAN-D4": 22.2, "LC-ωPBE-D3(BJ)": 34.6, "ωB97M-V in C-PCM": 25.2}], "agreement": {"margin": 4.0, "all methods": {"on_each_member's_sign": {"agree": 2, "disagree": 0}, "on_each_pair's_order": {"agree": 1, "disagree": 0}}, "PBE0-D3(BJ) against ωB97M-V": {"on_each_member's_sign": {"agree": 2, "disagree": 0}, "on_each_pair's_order": {"agree": 1, "disagree": 0}, "mean_difference": 1.15, "mean_absolute_difference_as_percent_of_the_mean_size": 3.3, "mean_absolute_difference_in_changes_between_members_as_percent_of_their_mean_size": 4.3}, "r²SCAN-D4 against ωB97M-V": {"on_each_member's_sign": {"agree": 2, "disagree": 0}, "on_each_pair's_order": {"agree": 1, "disagree": 0}, "mean_difference": -4.8, "mean_absolute_difference_as_percent_of_the_mean_size": 13.7, "mean_absolute_difference_in_changes_between_members_as_percent_of_their_mean_size": 1.2}, "LC-ωPBE-D3(BJ) against ωB97M-V": {"on_each_member's_sign": {"agree": 2, "disagree": 0}, "on_each_pair's_order": {"agree": 1, "disagree": 0}, "mean_difference": 8.8, "mean_absolute_difference_as_percent_of_the_mean_size": 25.2, "mean_absolute_difference_in_changes_between_members_as_percent_of_their_mean_size": 13.7}, "ωB97M-V in C-PCM against ωB97M-V": {"on_each_member's_sign": {"agree": 2, "disagree": 0}, "on_each_pair's_order": {"agree": 1, "disagree": 0}, "mean_difference": -3.5, "mean_absolute_difference_as_percent_of_the_mean_size": 10.0, "mean_absolute_difference_in_changes_between_members_as_percent_of_their_mean_size": 22.4}}}]}